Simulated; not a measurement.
{"series": "Core-level shifts of the host's atoms around a guest on a site of Zr next to a vacancy of O in zircon, ZrSiO₄", "what_changes": "the guest and the charge, and with them at times the shape or the kind of site", "about": "These values are gathered from the members' own records, and the series may have further members that aren't given here. A pair of members is compared in the methods that have both. The methods disagree on it if two put it in opposite orders, each by more than any stated margin, and it's otherwise too close to tell if one is within that margin. Signs are counted likewise. A percentage is null where the mean size is within the margin. Agreement between methods doesn't show that they're right.", "quantities": [{"quantity": "the O 1s shift of any O that is bonded to H, or else of the defect's own O, or else of the one whose bonds it changes most, or if our count of bonds finds none, of the one within 5.5 Å that has the largest initial-state shift, against its own site in the perfect crystal (or, if it's on none, the mean of the sites), in eV", "methods_and_checks": ["Each is a ΔSCF shift in VASP, with a whole core hole, on r²SCAN's structure in a cell of 180 sites, and is positive for a higher binding energy. A small v is a vacancy. This method missed its lab check: r²SCAN's shifts of hosts' atoms were a mean 56% off those measured for the same bonds at surfaces, at interfaces and in films, mostly too large at charged defects and too small at neutral ones, and its shifts of guests were 89% off. That of Si–H in silicon had the wrong sign, and no metal's line was checked."], "members": [{"member": "La_Zr–v_O(+1)", "note": "The O is on or near a site of its own, 4.2 Å from the nearest part of the defect, and has 2 Si at 1.65 to 1.75 Å and 1 Zr at 2.33 Å.", "r²SCAN": 1.63, "HSE06": 1.64, "PBEsol": 1.51}, {"member": "La_Zr–v_O(-1)", "note": "The O is on or near a site of its own, 2.4 Å from the nearest part of the defect, and has 1 Si at 1.61 Å, 1 Zr at 2.17 Å and 1 La at 2.36 Å.", "r²SCAN": -0.65, "HSE06": -0.67, "PBEsol": -0.63}, {"member": "Y_Zr–v_O(+1)", "note": "The O is on or near a site of its own, 4.2 Å from the nearest part of the defect, and has 2 Si at 1.65 to 1.75 Å and 1 Zr at 2.33 Å.", "r²SCAN": 1.61, "HSE06": 1.62, "PBEsol": 1.49}, {"member": "Y_Zr–v_O(-1)", "note": "The O is on or near a site of its own, 2.2 Å from the nearest part of the defect, and has 1 Si at 1.61 Å, 1 Zr at 2.20 Å and 1 Y at 2.24 Å.", "r²SCAN": -0.57, "HSE06": -0.6, "PBEsol": -0.56}], "agreement": {"margin": 0.1, "all methods": {"on_each_member's_sign": {"agree": 4, "disagree": 0}, "on_each_pair's_order": {"agree": 4, "disagree": 0, "too_close_to_tell": 2}}, "HSE06 against r²SCAN": {"on_each_member's_sign": {"agree": 4, "disagree": 0}, "on_each_pair's_order": {"agree": 4, "disagree": 0, "too_close_to_tell": 2}, "mean_difference": -0.0075, "mean_absolute_difference_as_percent_of_the_mean_size": 1.6, "mean_absolute_difference_in_changes_between_members_as_percent_of_their_mean_size": 1.7}, "PBEsol against r²SCAN": {"on_each_member's_sign": {"agree": 4, "disagree": 0}, "on_each_pair's_order": {"agree": 4, "disagree": 0, "too_close_to_tell": 2}, "mean_difference": -0.0525, "mean_absolute_difference_as_percent_of_the_mean_size": 6.1, "mean_absolute_difference_in_changes_between_members_as_percent_of_their_mean_size": 6.1}}}, {"quantity": "the Zr 3d shift of the defect's own Zr, or else of the one whose bonds it changes most, or if our count of bonds finds none, of the one within 5.5 Å that has the largest initial-state shift, against its own site in the perfect crystal (or, if it's on none, the mean of the sites), in eV", "methods_and_checks": ["Each is a ΔSCF shift in VASP, with a whole core hole, on r²SCAN's structure in a cell of 180 sites, and is positive for a higher binding energy. A small v is a vacancy. This method missed its lab check: r²SCAN's shifts of hosts' atoms were a mean 56% off those measured for the same bonds at surfaces, at interfaces and in films, mostly too large at charged defects and too small at neutral ones, and its shifts of guests were 89% off. That of Si–H in silicon had the wrong sign, and no metal's line was checked."], "members": [{"member": "La_Zr–v_O(+1)", "note": "The Zr is on or near a site of its own, 2.5 Å from the nearest part of the defect, and has 7 O at 2.05 to 2.41 Å.", "r²SCAN": 0.48, "HSE06": 0.51, "PBEsol": 0.47}, {"member": "La_Zr–v_O(-1)", "note": "The Zr is on or near a site of its own, 2.3 Å from the nearest part of the defect, and has 7 O at 2.09 to 2.28 Å.", "r²SCAN": -0.8, "HSE06": -0.82, "PBEsol": -0.76}, {"member": "Y_Zr–v_O(+1)", "note": "The Zr is on or near a site of its own, 2.4 Å from the nearest part of the defect, and has 7 O at 2.07 to 2.40 Å.", "r²SCAN": 0.5, "HSE06": 0.53, "PBEsol": 0.49}], "agreement": {"margin": 0.1, "all methods": {"on_each_member's_sign": {"agree": 3, "disagree": 0}, "on_each_pair's_order": {"agree": 2, "disagree": 0, "too_close_to_tell": 1}}, "HSE06 against r²SCAN": {"on_each_member's_sign": {"agree": 3, "disagree": 0}, "on_each_pair's_order": {"agree": 2, "disagree": 0, "too_close_to_tell": 1}, "mean_difference": 0.0133, "mean_absolute_difference_as_percent_of_the_mean_size": 4.5, "mean_absolute_difference_in_changes_between_members_as_percent_of_their_mean_size": 3.8}, "PBEsol against r²SCAN": {"on_each_member's_sign": {"agree": 3, "disagree": 0}, "on_each_pair's_order": {"agree": 2, "disagree": 0, "too_close_to_tell": 1}, "mean_difference": 0.00667, "mean_absolute_difference_as_percent_of_the_mean_size": 3.4, "mean_absolute_difference_in_changes_between_members_as_percent_of_their_mean_size": 3.8}}}, {"quantity": "the Si 2p shift of the defect's own Si, or else of the one whose bonds it changes most, or if our count of bonds finds none, of the one within 5.5 Å that has the largest initial-state shift, against its own site in the perfect crystal (or, if it's on none, the mean of the sites), in eV", "methods_and_checks": ["Each is a ΔSCF shift in VASP, with a whole core hole, on r²SCAN's structure in a cell of 180 sites, and is positive for a higher binding energy. A small v is a vacancy. This method missed its lab check: r²SCAN's shifts of hosts' atoms were a mean 56% off those measured for the same bonds at surfaces, at interfaces and in films, mostly too large at charged defects and too small at neutral ones, and its shifts of guests were 89% off. That of Si–H in silicon had the wrong sign, and no metal's line was checked. In our tests on a few gas molecules, the frozen core of this PAW file for Si made Si 2p shifts about 10% larger than all-electron ΔSCF's in PySCF with bonds to F or Cl, and about 20% with bonds to O."], "members": [{"member": "La_Zr–v_O(+1)", "note": "The Si is on or near a site of its own, 2.5 Å from the nearest part of the defect, and has 4 O at 1.60 to 1.75 Å. It was chosen for its initial-state shift.", "r²SCAN": 0.71, "HSE06": 0.74, "PBEsol": 0.66}, {"member": "La_Zr–v_O(-1)", "note": "The Si is on or near a site of its own, 1.5 Å from the nearest part of the defect, and has 3 O at 1.67 to 1.69 Å.", "r²SCAN": -1.57, "HSE06": -1.53, "PBEsol": -1.37}, {"member": "Y_Zr–v_O(-1)", "note": "The Si is on or near a site of its own, 1.4 Å from the nearest part of the defect, and has 3 O at 1.67 to 1.69 Å.", "r²SCAN": -1.51, "HSE06": -1.48, "PBEsol": -1.31}], "agreement": {"margin": 0.1, "all methods": {"on_each_member's_sign": {"agree": 3, "disagree": 0}, "on_each_pair's_order": {"agree": 2, "disagree": 0, "too_close_to_tell": 1}}, "HSE06 against r²SCAN": {"on_each_member's_sign": {"agree": 3, "disagree": 0}, "on_each_pair's_order": {"agree": 2, "disagree": 0, "too_close_to_tell": 1}, "mean_difference": 0.0333, "mean_absolute_difference_as_percent_of_the_mean_size": 2.6, "mean_absolute_difference_in_changes_between_members_as_percent_of_their_mean_size": 0.4}, "PBEsol against r²SCAN": {"on_each_member's_sign": {"agree": 3, "disagree": 0}, "on_each_pair's_order": {"agree": 2, "disagree": 0, "too_close_to_tell": 1}, "mean_difference": 0.117, "mean_absolute_difference_as_percent_of_the_mean_size": 11.9, "mean_absolute_difference_in_changes_between_members_as_percent_of_their_mean_size": 11.0}}}]}